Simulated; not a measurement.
{"series": "Paramagnetic defects on a site of Ge in quartz-type GeO₂, at the charge +1", "what_changes": "what is there (a small v is a vacancy)", "about": "These values are gathered from the members' own records, and the series may have further members that aren't given here. A pair of members is compared in the methods that have both. The methods disagree on it if two put it in opposite orders, each by more than any stated margin, and it's otherwise too close to tell if one is within that margin. Signs are counted likewise. A percentage is null where the mean size is within the margin. Agreement between methods doesn't show that they're right.", "quantities": [{"quantity": "the principal hyperfine coupling of ⁷³Ge, for the shell and along the axis where it's largest in HSE06, in MHz", "methods_and_checks": ["These are calculated by DFT in VASP, in HSE06, a dielectric-dependent PBE0, r²SCAN and PBEsol, all at HSE06's static structure, with no spin–orbit coupling. Even in the hybrids, a small isotropic part can be off by tens of per cent or more for that reason, as each record's tests on radicals show. Each cell has one k-point. For the same spin density a coupling goes as 1/S. Against measured couplings, HSE06's median error in size was 7% for nuclei other than transition-metal guests' own, which passed our check, and 39% for those, which missed it: d³ and d⁵ ions were too small, and the d⁷ and d⁸ ions of Co, Ni and Cu too large."], "members": [{"member": "Al_Ge, S = 1", "HSE06": 6.15, "DD-PBE0": 6.03, "r²SCAN": 6.4, "PBEsol": 5.99}, {"member": "B_Ge, S = 1", "note": "perhaps not the lowest state", "HSE06": 6.74, "DD-PBE0": 6.92, "r²SCAN": 7.22, "PBEsol": 5.9}, {"member": "Hf_Ge, S = 1/2", "HSE06": 12.1, "DD-PBE0": 12.2, "r²SCAN": 11.4, "PBEsol": 9.07}, {"member": "Mg_Ge, S = 3/2", "note": "another state is close; its own record has a further note; perhaps not the lowest state. The energy changes little in HSE06 as the spin is shared otherwise among its atoms, so a real centre may share it otherwise, or show an average.", "HSE06": 5.72, "DD-PBE0": 5.91, "r²SCAN": 5.53, "PBEsol": 5.05}, {"member": "Ti_Ge, S = 1/2", "note": "the PAW file's error in its metal's a is large; perhaps not the lowest state", "HSE06": 12.4, "DD-PBE0": 12.6, "r²SCAN": 12.1, "PBEsol": 9.87}, {"member": "Y_Ge, S = 1", "note": "another state is close; perhaps not the lowest state", "HSE06": 12.9, "DD-PBE0": 13.2, "r²SCAN": 13.4, "PBEsol": 13.8}], "agreement": {"margin": 1.0, "all methods": {"on_each_member's_sign": {"agree": 6, "disagree": 0}, "on_each_pair's_order": {"agree": 9, "disagree": 0, "too_close_to_tell": 6}}, "DD-PBE0 against HSE06": {"on_each_member's_sign": {"agree": 6, "disagree": 0}, "on_each_pair's_order": {"agree": 10, "disagree": 0, "too_close_to_tell": 5}, "mean_difference": 0.142, "mean_absolute_difference_as_percent_of_the_mean_size": 1.9, "mean_absolute_difference_in_changes_between_members_as_percent_of_their_mean_size": 4.0}, "r²SCAN against HSE06": {"on_each_member's_sign": {"agree": 6, "disagree": 0}, "on_each_pair's_order": {"agree": 10, "disagree": 0, "too_close_to_tell": 5}, "mean_difference": 0.00667, "mean_absolute_difference_as_percent_of_the_mean_size": 4.3, "mean_absolute_difference_in_changes_between_members_as_percent_of_their_mean_size": 14.6}, "PBEsol against HSE06": {"on_each_member's_sign": {"agree": 6, "disagree": 0}, "on_each_pair's_order": {"agree": 9, "disagree": 0, "too_close_to_tell": 6}, "mean_difference": -1.05, "mean_absolute_difference_as_percent_of_the_mean_size": 14.5, "mean_absolute_difference_in_changes_between_members_as_percent_of_their_mean_size": 44.9}}}, {"quantity": "the principal hyperfine coupling of ¹⁷O, for the shell and along the axis where it's largest in HSE06, in MHz", "methods_and_checks": ["These are calculated by DFT in VASP, in HSE06, a dielectric-dependent PBE0, r²SCAN and PBEsol, all at HSE06's static structure, with no spin–orbit coupling. Even in the hybrids, a small isotropic part can be off by tens of per cent or more for that reason, as each record's tests on radicals show. Each cell has one k-point. For the same spin density a coupling goes as 1/S. Against measured couplings, HSE06's median error in size was 7% for nuclei other than transition-metal guests' own, which passed our check, and 39% for those, which missed it: d³ and d⁵ ions were too small, and the d⁷ and d⁸ ions of Co, Ni and Cu too large."], "members": [{"member": "Al_Ge, S = 1", "HSE06": -154.0, "DD-PBE0": -164.0, "r²SCAN": -155.0, "PBEsol": -94.2}, {"member": "B_Ge, S = 1", "note": "perhaps not the lowest state", "HSE06": -156.0, "DD-PBE0": -166.0, "r²SCAN": -162.0, "PBEsol": -88.7}, {"member": "Hf_Ge, S = 1/2", "HSE06": -303.0, "DD-PBE0": -324.0, "r²SCAN": -286.0, "PBEsol": -156.0}, {"member": "Mg_Ge, S = 3/2", "note": "another state is close; its own record has a further note; perhaps not the lowest state. The energy changes little in HSE06 as the spin is shared otherwise among its atoms, so a real centre may share it otherwise, or show an average.", "HSE06": -104.0, "DD-PBE0": -108.0, "r²SCAN": -115.0, "PBEsol": -74.5}, {"member": "Ti_Ge, S = 1/2", "note": "the PAW file's error in its metal's a is large; perhaps not the lowest state", "HSE06": -308.0, "DD-PBE0": -326.0, "r²SCAN": -308.0, "PBEsol": -169.0}, {"member": "Y_Ge, S = 1", "note": "another state is close; perhaps not the lowest state", "HSE06": -159.0, "DD-PBE0": -165.0, "r²SCAN": -174.0, "PBEsol": -106.0}], "agreement": {"margin": 1.0, "all methods": {"on_each_member's_sign": {"agree": 6, "disagree": 0}, "on_each_pair's_order": {"agree": 12, "disagree": 1, "too_close_to_tell": 2}}, "DD-PBE0 against HSE06": {"on_each_member's_sign": {"agree": 6, "disagree": 0}, "on_each_pair's_order": {"agree": 13, "disagree": 0, "too_close_to_tell": 2}, "mean_difference": -11.5, "mean_absolute_difference_as_percent_of_the_mean_size": 5.8, "mean_absolute_difference_in_changes_between_members_as_percent_of_their_mean_size": 8.2}, "r²SCAN against HSE06": {"on_each_member's_sign": {"agree": 6, "disagree": 0}, "on_each_pair's_order": {"agree": 15, "disagree": 0}, "mean_difference": -2.67, "mean_absolute_difference_as_percent_of_the_mean_size": 4.2, "mean_absolute_difference_in_changes_between_members_as_percent_of_their_mean_size": 13.5}, "PBEsol against HSE06": {"on_each_member's_sign": {"agree": 6, "disagree": 0}, "on_each_pair's_order": {"agree": 14, "disagree": 1}, "mean_difference": 82.6, "mean_absolute_difference_as_percent_of_the_mean_size": 41.9, "mean_absolute_difference_in_changes_between_members_as_percent_of_their_mean_size": 58.0}}}]}